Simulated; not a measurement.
{"material": "P4/nmm BiOF(001) on I4mm Pb₂ZrTiO₆(110) [perovskite (100)]", "family": "junctions of semiconductors and insulators", "design": {"substrate": "Pb2ZrTiO6", "film": "BiOF", "fit": 1}, "method": "One abrupt interface between two stoichiometric slabs in vacuum, at 0 K, with the film strained to the substrate. Indices are on the axes of each space group's standard setting. Each crystal was relaxed beforehand in r²SCAN+rVV10 in VASP. The learned potential PET-MAD ranked its faces and endings, and with D3 chose the arrangement, and but for magnetic metals and some other magnets set the film's thinning and inner displacements and each slab's far face, which DFT holds as they are. r²SCAN+rVV10 in our DFT code (PAW, 480 eV, dipole correction) relaxed up to 6 Å on each side of the interface, and the same atoms of each slab alone, for up to three pairs of endings. The values are those of the pair with the highest work of separation less the cost of its two cuts, which is the potential's less what the bare slabs gain in DFT. Band edges are those of the unstrained bulk crystals in HSE06, plus any spin–orbit shift, lined up by the atoms' potentials in each slab's middle, and followed to the interface along any field there. The spin–orbit shifts of Pb₂ZrTiO₆ and BiOF are HSE06's own, on that build. They're how far the whole zone's edges move, against the mean potential, when the coupling is turned on.", "check_against_measurements": {"summary": "The valence offsets were compared with published measurements on 103 pairs, whatever face was measured, and the conduction offsets on 40, many of them derived from measured gaps. They were 0.91 and 0.93 eV off (root mean square). Half of the valence offsets were within 0.38 eV, but 19 missed by over 1 eV, and the worst by 3.9 eV. Sorted afterwards, those with a face that is said to be made neutral by a partly filled plane, or with a warning of a field, did no better than predicting no change, and those with a gap of over 6 eV were about 1.2 eV off. The work and the dipole are unchecked. About a fifth of the library was added after this comparison: most of its magnets, ordered alloys and semimetals, every crystal of over 24 atoms, and those with Pr, Nd or a noble gas.", "properties": {"valence offset": {"bar": "missed, with a mean error in a change of 0.92 eV, against a bar of 0.35 and 1.76 for predicting no change", "least_change_taken_as_resolved": "0.95 eV"}, "conduction offset": {"bar": "missed, with a mean error in a change of 0.70 eV, against a bar of 0.35 and 1.42 for predicting no change", "least_change_taken_as_resolved": "0.95 eV"}}}, "known_limit": "Our DFT code often warns that a k-mesh, which is shifted off Γ, lacks the crystal's symmetry. For 107 bulk crystals with that warning, the HSE06 gaps were within 0.1 eV of VASP's. Its effect on the slabs is untested.", "warnings": ["Pb₂ZrTiO₆ is a small ordered cell, which stands for a crystal whose mixed atoms are usually disordered. Its gap and band edges may differ from a random one's by a few tenths of an eV.", "Nothing tests how far the two crystals would react in time, or whether this interface could be grown. Other faces, endings or oxygen contents can give very different values."], "caution": "Some of these results are doubtful; see the notes after them.", "substrate": {"formula": "Pb2ZrTiO6", "space_group": "I4mm", "lattice_lengths_A": [5.683, 5.683, 8.287], "face": "(110)", "cells_in_the_ending": 1, "outer_planes_before_relaxing": "ZrTiO₄, Pb₂O₂ at 2.0 Å", "on_the_relaxed_bare_face": "each element's outermost atom lies at a depth of 0.0 Å for O, 0.3 Å for Zr, 0.3 Å for Ti and 1.6 Å for Pb", "hse06_gap_eV": 3.11, "r2scan_rvv10_gap_without_spin_orbit_coupling_eV": 2.58, "spin_orbit_coupling_included": true, "bare_ionisation_energy_eV": 6.21, "bare_electron_affinity_eV": 3.09}, "film": {"formula": "BiOF", "space_group": "P4/nmm", "lattice_lengths_A": [3.729, 3.729, 6.179], "face": "(001)", "cells_in_the_ending": 1, "outer_planes_before_relaxing": "F, Bi at 0.8 Å, O₂ at 2.1 Å", "on_the_relaxed_bare_face": "each element's outermost atom lies at a depth of 0.0 Å for F, 0.8 Å for Bi and 2.1 Å for O", "note": "The lattice lengths are the unstrained crystal's, and the bare levels the strained film's.", "hse06_gap_eV": 4.09, "r2scan_rvv10_gap_without_spin_orbit_coupling_eV": 3.78, "spin_orbit_coupling_included": true, "bare_ionisation_energy_eV": 7.54, "bare_electron_affinity_eV": 3.45}, "fit": "5 cells of BiOF(001) on 2 of Pb₂ZrTiO₆(110), with [2-10] along [1-10], in 66.6 Å² and 190 atoms; the film is strained by −0.6% and −3.6% in the plane and +2.6% along its normal", "values": {"valence_offset_eV": -1.94, "conduction_offset_eV": -0.97, "work_of_separation_J_per_m2": 0.76, "shortest_distance_across_A": 2.26, "interface_dipole_eV": -0.61, "alignment": "staggered (type II), with the lower conduction edge in BiOF and the higher valence edge in Pb₂ZrTiO₆"}, "standard_errors": {}, "definitions": {"valence_offset_eV": "The film's valence edge less the substrate's.", "conduction_offset_eV": "The film's conduction edge less the substrate's.", "work_of_separation_J_per_m2": "The energy to part the interface into two relaxed slabs, with the film still strained.", "shortest_distance_across_A": "The shortest distance between an atom of the substrate and one of the film.", "interface_dipole_eV": "How far joining raises the film's levels against the substrate's, from where a common vacuum level puts them."}, "search": ["the learned potential PET-MAD, with D3's dispersion, relaxed 32 placings of 2 pairs of endings, and has a work of separation of 0.88 J/m² for this one", "Pb₂ZrTiO₆ ends, before relaxing and in one cell of its face, in ZrTiO₄, Pb₂O₂ at 2.0 Å", "BiOF ends, before relaxing and in one cell of its face, in F, Bi at 0.8 Å, O₂ at 2.1 Å", "Pb₂ZrTiO₆'s indices are on its ordered cell's axes, and its (110) is the (100) face of its parent perovskite"], "other_endings": ["in the same DFT with Pb₂ZrTiO₆ ending in Pb₂O₂, ZrTiO₄ at 2.1 Å, which ranks 0.42 J/m² behind: valence offset −2.00 eV, conduction offset −1.03 eV, dipole −0.07 eV and work of separation 0.38 J/m², with a bare ionisation energy of 5.60 eV for Pb₂ZrTiO₆ and F–Pb nearest across (its joined cell's furthest atom, of O, moved 0.60 Å)"], "bonding": "shortest distance across 2.26 Å (F–Ti, the film's atom first); contacts within 1.17 times their covalent radii and 0.7 Å of both atoms' shortest: F–Ti 3.0 per nm² at 2.26–2.28 Å, F–Zr 3.0 per nm² at 2.27–2.28 Å", "structure": {"cell_A": [[5.595, 5.769, 0.0], [-5.949, 5.769, 0.0], [0.0, 0.0, 50.4]], "symbols": "O Pb Pb O Zr Ti O O O O O Pb Pb O Zr Ti O O O O O Pb Pb O Zr Ti O O O O O Pb Pb O Zr Ti O O O O O Pb Pb O Zr Ti O O O O O Pb Pb O Zr Ti O O O O O Pb Pb O Zr Ti O O O O O Pb Pb O Zr Ti O O O O O Pb Pb O Zr Ti O O O O O Pb Pb O Zr Ti O O O O F Bi O O Bi F F Bi O O Bi F F Bi O O Bi F F Bi O O Bi F F Bi O O Bi F F Bi O O Bi F F Bi O O Bi F F Bi O O Bi F F Bi O O Bi F F Bi O O Bi F F Bi O O Bi F F Bi O O Bi F F Bi O O Bi F F Bi O O Bi F F Bi O O Bi F", "substrate_atoms": 100, "positions_from_the_learned_potential_A": [[-1.15, 7.33, 6.52], [-1.85, 9.63, 6.62], [1.29, 1.42, 6.55], [1.71, 3.7, 6.65], [-1.45, 6.9, 8.51], [1.47, 4.09, 8.47], [-2.52, 8.63, 8.57], [-0.03, 5.16, 8.41], [2.82, 5.53, 8.44], [0.63, 2.26, 8.61], [1.75, 3.92, 10.48], [-4.52, 7.1, 10.63], [-1.76, 9.86, 10.57], [-1.23, 6.88, 10.6], [1.51, 4.14, 12.56], [-1.45, 7.01, 12.56], [0.11, 5.5, 12.56], [-2.77, 8.28, 12.56], [0.28, 2.45, 12.56], [3.16, 5.42, 12.56], [-1.26, 6.82, 14.51], [-1.7, 10.05, 14.57], [-4.5, 7.16, 14.57], [1.72, 3.93, 14.63], [-1.47, 7.02, 16.58], [1.52, 4.12, 16.58], [-2.87, 8.38, 16.58], [0.2, 5.4, 16.58], [3.07, 5.33, 16.58], [0.36, 2.53, 16.58], [1.72, 3.93, 18.53], [-4.5, 7.16, 18.59], [-1.7, 10.05, 18.59], [-1.26, 6.82, 18.65], [1.58, 4.14, 20.61], [-1.46, 7.02, 20.6], [0.06, 5.39, 20.64], [-2.79, 8.24, 20.56], [0.33, 2.44, 20.51], [3.15, 5.48, 20.55], [-1.52, 6.69, 22.56], [-1.54, 9.83, 23.08], [-4.47, 7.02, 22.41], [1.65, 3.8, 22.68], [-1.48, 6.83, 24.56], [1.55, 4.08, 24.5], [-2.73, 8.39, 24.67], [0.3, 5.44, 24.45], [3.06, 5.5, 24.39], [0.34, 2.72, 24.93], [-0.97, 1.56, 6.52], [-1.67, 3.86, 6.62], [1.12, 7.19, 6.55], [1.54, 9.47, 6.65], [4.32, 6.9, 8.51], [1.3, 9.86, 8.47], [-2.34, 2.86, 8.57], [-0.21, 10.93, 8.41], [-2.96, 5.53, 8.44], [0.45, 8.03, 8.61], [-4.03, 3.92, 10.48], [1.26, 7.1, 10.63], [-1.59, 4.09, 10.57], [-1.05, 1.11, 10.6], [1.33, 9.91, 12.56], [4.32, 7.01, 12.56], [-0.07, 11.27, 12.56], [3.0, 8.28, 12.56], [0.1, 8.22, 12.56], [-2.62, 5.42, 12.56], [4.51, 6.82, 14.51], [-1.53, 4.28, 14.57], [1.27, 7.16, 14.57], [1.54, 9.7, 14.63], [4.31, 7.02, 16.58], [1.34, 9.89, 16.58], [2.9, 8.38, 16.58], [0.03, 11.17, 16.58], [-2.7, 5.33, 16.58], [0.18, 8.3, 16.58], [1.54, 9.7, 18.53], [1.27, 7.16, 18.59], [-1.53, 4.28, 18.59], [4.51, 6.82, 18.65], [1.3, 9.85, 20.6], [4.3, 7.0, 20.6], [-5.62, 5.54, 20.6], [-2.55, 2.57, 20.59], [0.05, 8.2, 20.56], [-2.63, 5.38, 20.5], [-0.98, 1.32, 22.56], [-1.41, 4.22, 22.34], [1.46, 7.01, 22.98], [-4.06, 4.18, 22.66], [-1.23, 1.38, 24.55], [-4.27, 4.15, 24.5], [2.78, 8.36, 24.48], [-0.08, 11.17, 24.59], [-2.87, 5.3, 24.94], [0.05, 8.3, 24.36], [5.14, 5.74, 43.88], [-4.3, 6.91, 43.07], [-0.05, 1.71, 41.75], [-4.77, 5.17, 41.73], [5.01, 5.75, 40.42], [-4.22, 6.89, 39.55], [5.04, 5.75, 37.59], [-4.22, 6.9, 36.74], [-0.02, 1.71, 35.42], [-4.75, 5.17, 35.4], [5.04, 5.75, 34.08], [-4.22, 6.9, 33.22], [5.24, 5.68, 31.27], [-4.25, 6.88, 30.5], [-0.06, 1.61, 29.13], [-4.68, 5.12, 29.08], [5.14, 5.68, 27.81], [-4.27, 6.92, 27.13], [-2.91, 4.58, 43.88], [-0.81, 5.76, 43.07], [-2.5, 6.33, 41.75], [-1.27, 4.02, 41.73], [-3.04, 4.6, 40.42], [-0.72, 5.74, 39.55], [-3.0, 4.6, 37.59], [-0.73, 5.75, 36.74], [-2.48, 6.32, 35.42], [-1.25, 4.02, 35.4], [-3.0, 4.59, 34.08], [-0.72, 5.74, 33.22], [-3.04, 4.69, 31.23], [-0.73, 5.79, 30.37], [-2.47, 6.42, 29.1], [-1.27, 4.02, 29.14], [-2.97, 4.69, 27.72], [-0.95, 6.33, 26.68], [-1.86, 8.04, 43.88], [0.24, 9.22, 43.07], [-1.45, 9.79, 41.75], [-0.22, 7.48, 41.73], [-1.99, 8.06, 40.42], [0.33, 9.2, 39.55], [-1.95, 8.06, 37.59], [0.32, 9.21, 36.74], [-1.43, 9.78, 35.42], [-0.2, 7.48, 35.4], [-1.96, 8.05, 34.08], [0.33, 9.21, 33.22], [-1.95, 8.06, 31.24], [0.33, 9.19, 30.42], [-1.44, 9.8, 29.2], [-0.2, 7.55, 28.97], [-2.07, 8.14, 27.81], [0.83, 9.46, 26.63], [1.64, 6.89, 43.88], [-1.85, 2.29, 43.07], [2.05, 8.63, 41.75], [3.28, 6.33, 41.73], [1.51, 6.91, 40.42], [-1.77, 2.28, 39.55], [1.55, 6.9, 37.59], [-1.77, 2.28, 36.74], [2.07, 8.63, 35.42], [3.3, 6.32, 35.4], [1.54, 6.9, 34.08], [-1.77, 2.28, 33.22], [1.53, 6.89, 31.19], [-1.83, 2.27, 30.35], [2.11, 8.6, 28.97], [3.25, 6.27, 28.98], [1.52, 6.91, 27.67], [-1.57, 1.77, 26.74], [0.59, 3.43, 43.88], [2.69, 4.6, 43.07], [1.0, 5.17, 41.75], [2.23, 2.87, 41.73], [0.46, 3.44, 40.42], [2.78, 4.59, 39.55], [0.5, 3.44, 37.59], [2.77, 4.59, 36.74], [1.02, 5.17, 35.42], [2.25, 2.86, 35.4], [0.5, 3.44, 34.08], [2.78, 4.59, 33.22], [0.52, 3.42, 31.23], [2.66, 4.64, 30.39], [0.95, 5.21, 28.98], [2.15, 2.93, 29.08], [0.44, 3.33, 27.72], [2.16, 4.4, 26.6]], "relaxed_positions_A": [[-1.15, 7.33, 6.52], [-1.85, 9.63, 6.62], [1.29, 1.42, 6.55], [1.71, 3.7, 6.65], [-1.45, 6.9, 8.51], [1.47, 4.09, 8.47], [-2.52, 8.63, 8.57], [-0.03, 5.16, 8.41], [2.82, 5.53, 8.44], [0.63, 2.26, 8.61], [1.75, 3.92, 10.48], [-4.52, 7.1, 10.63], [-1.76, 9.86, 10.57], [-1.23, 6.88, 10.6], [1.51, 4.14, 12.56], [-1.45, 7.01, 12.56], [0.11, 5.5, 12.56], [-2.77, 8.28, 12.56], [0.28, 2.45, 12.56], [3.16, 5.42, 12.56], [-1.26, 6.82, 14.51], [-1.7, 10.05, 14.57], [-4.5, 7.16, 14.57], [1.72, 3.93, 14.63], [-1.47, 7.02, 16.58], [1.52, 4.12, 16.58], [-2.87, 8.38, 16.58], [0.2, 5.4, 16.58], [3.07, 5.33, 16.58], [0.36, 2.53, 16.58], [1.72, 3.93, 18.53], [-4.5, 7.16, 18.59], [-1.7, 10.05, 18.59], [-1.26, 6.82, 18.65], [1.58, 4.14, 20.6], [-1.45, 7.01, 20.59], [0.06, 5.4, 20.66], [-2.81, 8.23, 20.57], [0.31, 2.46, 20.52], [3.15, 5.48, 20.57], [-1.52, 6.69, 22.57], [-1.54, 9.84, 23.09], [-4.46, 7.01, 22.39], [1.64, 3.8, 22.69], [-1.49, 6.81, 24.56], [1.58, 4.09, 24.5], [-2.72, 8.4, 24.68], [0.31, 5.45, 24.46], [3.06, 5.51, 24.41], [0.35, 2.74, 24.98], [-0.97, 1.56, 6.52], [-1.67, 3.86, 6.62], [1.12, 7.19, 6.55], [1.54, 9.47, 6.65], [4.32, 6.9, 8.51], [1.3, 9.86, 8.47], [-2.34, 2.86, 8.57], [-0.21, 10.93, 8.41], [-2.96, 5.53, 8.44], [0.45, 8.03, 8.61], [-4.03, 3.92, 10.48], [1.26, 7.1, 10.63], [-1.59, 4.09, 10.57], [-1.05, 1.11, 10.6], [1.33, 9.91, 12.56], [4.32, 7.01, 12.56], [-0.07, 11.27, 12.56], [3.0, 8.28, 12.56], [0.1, 8.22, 12.56], [-2.62, 5.42, 12.56], [4.51, 6.82, 14.51], [-1.53, 4.28, 14.57], [1.27, 7.16, 14.57], [1.54, 9.7, 14.63], [4.31, 7.02, 16.58], [1.34, 9.89, 16.58], [2.9, 8.38, 16.58], [0.03, 11.17, 16.58], [-2.7, 5.33, 16.58], [0.18, 8.3, 16.58], [1.54, 9.7, 18.53], [1.27, 7.16, 18.59], [-1.53, 4.28, 18.59], [4.51, 6.82, 18.65], [1.3, 9.85, 20.59], [4.31, 7.0, 20.58], [-5.61, 5.55, 20.62], [-2.54, 2.57, 20.6], [0.05, 8.21, 20.58], [-2.63, 5.38, 20.51], [-0.98, 1.33, 22.57], [-1.4, 4.21, 22.32], [1.46, 7.01, 22.98], [-4.06, 4.19, 22.67], [-1.22, 1.39, 24.55], [-4.28, 4.13, 24.49], [2.77, 8.36, 24.49], [-0.09, 11.17, 24.6], [-2.88, 5.3, 25.0], [0.05, 8.3, 24.37], [5.12, 5.74, 43.83], [-4.32, 6.91, 43.02], [-0.06, 1.72, 41.7], [-4.78, 5.18, 41.68], [5.0, 5.76, 40.37], [-4.23, 6.9, 39.5], [5.03, 5.75, 37.54], [-4.24, 6.9, 36.69], [-0.04, 1.71, 35.37], [-4.76, 5.17, 35.35], [5.03, 5.75, 34.03], [-4.23, 6.9, 33.17], [5.14, 5.7, 31.25], [-4.25, 6.9, 30.42], [-0.07, 1.63, 29.09], [-4.7, 5.12, 29.06], [5.13, 5.69, 27.76], [-4.26, 6.92, 27.07], [-2.92, 4.58, 43.83], [-0.82, 5.76, 43.02], [-2.51, 6.33, 41.7], [-1.28, 4.02, 41.68], [-3.05, 4.6, 40.37], [-0.73, 5.74, 39.5], [-3.01, 4.6, 37.54], [-0.74, 5.75, 36.69], [-2.49, 6.33, 35.37], [-1.26, 4.02, 35.35], [-3.02, 4.6, 34.03], [-0.73, 5.75, 33.17], [-3.03, 4.64, 31.22], [-0.73, 5.77, 30.33], [-2.48, 6.42, 29.08], [-1.27, 4.02, 29.09], [-2.99, 4.7, 27.67], [-0.95, 6.28, 26.7], [-1.87, 8.05, 43.83], [0.23, 9.22, 43.02], [-1.47, 9.79, 41.7], [-0.24, 7.49, 41.68], [-2.0, 8.06, 40.37], [0.31, 9.2, 39.5], [-1.96, 8.06, 37.54], [0.31, 9.21, 36.69], [-1.44, 9.79, 35.37], [-0.21, 7.48, 35.35], [-1.97, 8.06, 34.03], [0.31, 9.21, 33.17], [-2.0, 8.09, 31.23], [0.32, 9.18, 30.37], [-1.45, 9.81, 29.14], [-0.21, 7.54, 28.95], [-2.08, 8.14, 27.76], [0.77, 9.45, 26.67], [1.63, 6.89, 43.83], [-1.87, 2.3, 43.02], [2.03, 8.64, 41.7], [3.26, 6.33, 41.68], [1.5, 6.91, 40.37], [-1.78, 2.28, 39.5], [1.53, 6.91, 37.54], [-1.79, 2.29, 36.69], [2.06, 8.63, 35.37], [3.28, 6.33, 35.35], [1.53, 6.9, 34.03], [-1.78, 2.29, 33.17], [1.52, 6.91, 31.21], [-1.83, 2.29, 30.32], [2.09, 8.6, 28.97], [3.26, 6.28, 28.95], [1.52, 6.91, 27.65], [-1.59, 1.83, 26.76], [0.58, 3.43, 43.83], [2.68, 4.61, 43.02], [0.98, 5.18, 41.7], [2.21, 2.87, 41.68], [0.45, 3.45, 40.37], [2.76, 4.59, 39.5], [0.49, 3.45, 37.54], [2.76, 4.6, 36.69], [1.01, 5.17, 35.37], [2.24, 2.87, 35.35], [0.48, 3.44, 34.03], [2.76, 4.6, 33.17], [0.49, 3.43, 31.23], [2.69, 4.64, 30.36], [0.95, 5.22, 28.97], [2.15, 2.92, 29.07], [0.44, 3.34, 27.67], [2.23, 4.41, 26.64]], "largest_force_eV_per_A": 0.219}, "notes_on_the_results": {"warnings": ["The comparison with measurements had no search of the whole zone, and took every spin–orbit shift from r²SCAN, so it doesn't test how the edges of Pb₂ZrTiO₆ and BiOF are found here."]}, "run_times": ["structure search with the learned potential PET-MAD and D3 (190 atoms): 583 s on 16 vCPUs (AMD EPYC).", "r²SCAN+rVV10 potentials and edges of a bulk crystal in our DFT code, 2 runs (6 to 10 atoms): 4 to 7 s each on 16 vCPUs (AMD EPYC).", "HSE06 band edges of a bulk crystal in our DFT code, 2 runs (6 to 10 atoms): 6 to 39 s each on 16 vCPUs (AMD EPYC, Intel Xeon).", "r²SCAN+rVV10 relaxation of a slab in our DFT code, 5 runs (90 to 190 atoms): 73 to 1,443 s each on 16 vCPUs (Intel Xeon).", "r²SCAN+rVV10 single point of a slab in our DFT code, 2 runs (190 atoms): 250 to 261 s each on 60 vCPUs (Intel Xeon).", "r²SCAN+rVV10 single point of a slab in our DFT code, 3 runs (90 to 100 atoms): 101 to 111 s each on 16 vCPUs (Intel Xeon).", "HSE06 band edges of Pb₂ZrTiO₆, at listed points and over the zone, in our DFT code (10 atoms): 21 s on 16 vCPUs (AMD EPYC).", "HSE06 band edges of Pb₂ZrTiO₆ over the zone, without and with spin–orbit coupling, each started from r²SCAN, in our DFT code (10 atoms): 351 s on 16 vCPUs (Intel Xeon).", "HSE06 band edges of BiOF, at listed points and over the zone, in our DFT code (6 atoms): 12 s on 16 vCPUs (AMD EPYC).", "HSE06 band edges of BiOF over the zone, without and with spin–orbit coupling, each started from r²SCAN, in our DFT code (6 atoms): 38 s on 16 vCPUs (Intel Xeon)."]}